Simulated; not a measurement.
{"subject": "a clean grain boundary", "material": "Ge (diamond)", "boundary": "Σ3 (55-1)/(117)[1-10] asymmetric tilt boundary", "method": "Plane-wave PAW DFT in our DFT code, at 0 K, without vibrations or spin–orbit coupling. The cell is a periodic bicrystal of 156 atoms, with two equivalent boundaries about 16 Å apart. r²SCAN relaxed its atoms (to 0.01 eV/Å, from a shaken start in place of the program's test for saddles) and its third vector, with the other two held at r²SCAN's bulk lattice. The boundary's energy is the bicrystal's excess over the perfect crystal, on the same k-points in the plane. The work of separation is the energy to part one boundary into two faces in the same repeat, so it has no plastic work and no larger reconstruction. The faces are as the cut leaves them, and may keep part of the boundary. They may also be rough, or rebuild within that repeat as they relax. r²SCAN relaxed the faces on a coarser mesh, and their energy is on the bicrystal's. The values in HSE06 and PBEsol are single points on r²SCAN's structures, scaled evenly to each method's own bulk volume. The bicrystal's mesh has 4 k-points (3 in HSE06), a Gaussian smearing of 0.01 eV is extrapolated to none, and the smooth cutoff's middle is 450 eV in r²SCAN, 300 eV in HSE06 and 450 eV in PBEsol. The search for lower electronic states was on for these energies.", "search": "Potentials only proposed the structures. 4,635 trials, many with annealing, varied the grains' slide and the boundary's number of atoms, in repeats of up to 2 coincidence cells. Most ran on Tersoff's and Kumagai's potentials for silicon, scaled to this lattice, and the learned potential PET-MAD ranked the best. The first two searches, which were independent, ended on the same energy. r²SCAN relaxed 3 candidates, and this is the lowest that ended soundly, or the simplest within 0.003 J/m² plus 0.7% of it. The cut is the weakest that the potential found in 413 trials. It tried flat and wavy cuts, and others from annealing which side each atom goes to, on a fitted count of broken bonds.", "lab_check": "Our energies of semiconductors' boundaries have no lab check, as we found no usable measurement in Si or Ge.", "our_tests": "These are of samples from all our crystals. Of 62 boundaries searched again, about three times as long and from other seeds, 4 fell by 3 to 5% in energy and no other by over 1%. In 30, grains 1.7 times as thick changed the energy by 1.3% on average (at most 6.5%), and the excess volume by 0.03 Å (10% of its mean). Relaxing 13 again, with no symmetry and the program's own tolerances and test for saddles, left 12 within 0.5%, while one grain of the other transformed. On six, VASP's r²SCAN was within 3% of our DFT code's in the work of separation, and in the energy within 4%, or 0.003 J/m² for a twin of 0.02.", "doubts": ["Its work of separation is an upper bound, as a larger repeat or a further search may find a weaker cut.", "Some of these results are doubtful; see the notes after them."], "geometry": {"disorientation_deg": 60, "lower_grain's_directions": {"x": "[1-10]", "y": "[-1 -1 -10]"}, "r²SCAN_lattice_constants_A": [5.677, 5.677, 5.677], "in_series": ["the misorientation of the (111) twin, on other planes through [1-10], at 43.3° (the plane's inclination to (111))"]}, "boundary_energy_J_m2": {"r²SCAN": 0.462, "HSE06": 0.454, "PBEsol": 0.369}, "work_of_separation_J_m2": {"r²SCAN": 1.81, "HSE06": 1.75, "PBEsol": 1.68}, "agreement": "The methods agree on the sign of the boundary's energy, and span 20% of r²SCAN's value. The methods agree on the sign of the work of separation, and span 7% of r²SCAN's value.", "r²SCAN_plain_faces": {"about": "r²SCAN relaxed the perfect crystal's slab, 14 Å thick or more and in its smallest repeat, at the flat cut on this plane that the potential found weakest. Where the grains' planes differ, it's the mean of their two slabs. They weren't rebuilt, and here lie well above the faces that the boundary's own cut leaves. The work to those faces is the work of that cleaving less the boundary's energy.", "work_of_cleaving_the_perfect_crystal_J_m2": 2.64, "work_of_separation_to_those_faces_J_m2": 2.17}, "r²SCAN_form": {"about": "A bond joins atoms within 3.07 Å. An atom is disturbed if its nearest shells, of twelve or more atoms, lie, as a root mean square, over a tenth of the shortest bond from their places in either grain. A hole's radius is the distance from its middle to the nearest nucleus. Counts are for one boundary.", "excess_volume_A3_per_A2": 0.1, "repeat_in_coincidence_cells": 2, "repeat's_area_A2": 115.1, "the_boundary's_plane_is": "no mirror or glide plane", "disturbed_atoms_per_nm2": 31.3, "net_bonds_missing_per_nm2": -2.6, "bonds_cut_in_separation_per_nm2": 12.2, "shortest_distances_A": {"bicrystal": {"Ge–Ge": 2.4}, "bulk": {"Ge–Ge": 2.46}}, "roomiest_hole's_radius_A": {"bicrystal": 3.06, "bulk": 2.46}}, "r²SCAN_sites": {"about": "The 12 most disturbed of the boundary's unlike sites, and then the bulk's.", "columns": ["element", "height_over_the_boundary_A", "in_each_repeat", "bonds", "shortest_bond_A", "mean_bond_A", "voronoi_volume_A3", "bader_charge_e"], "rows": [["Ge", 2.09, 1, 4, 2.48, 2.51, 25.4, 0.0], ["Ge", 2.1, 1, 4, 2.48, 2.51, 25.5, 0.0], ["Ge", -0.23, 1, 4, 2.48, 2.49, 24.3, 0.02], ["Ge", -0.37, 1, 4, 2.46, 2.47, 22.9, -0.01], ["Ge", -0.77, 1, 4, 2.4, 2.43, 22.7, -0.03], ["Ge", -0.77, 1, 4, 2.41, 2.44, 22.7, -0.03], ["Ge", -2.71, 1, 4, 2.45, 2.47, 23.4, 0.0], ["Ge", 1.59, 1, 4, 2.43, 2.45, 22.8, 0.0], ["Ge", -2.71, 1, 4, 2.45, 2.47, 23.4, 0.0], ["Ge", 1.52, 1, 4, 2.43, 2.45, 22.6, 0.0], ["Ge", -1.71, 1, 5, 2.4, 2.62, 22.8, 0.02], ["Ge", -1.7, 1, 5, 2.41, 2.63, 22.9, 0.02], ["Ge", "bulk", null, 4, 2.46, 2.46, 22.9, 0.0]]}, "band_edges_eV": "None are given. The boundary has a row of atoms with five bonds, whose band may cross the Fermi level between the sampled k-points.", "r²SCAN_other_forms": [{"repeat_in_coincidence_cells": 2, "boundary_energy_J_m2": 0.494, "excess_volume_A3_per_A2": 0.25}, {"repeat_in_coincidence_cells": 2, "boundary_energy_J_m2": 0.497, "excess_volume_A3_per_A2": 0.1}], "r²SCAN_structure": {"about": "The relaxed bicrystal, in Cartesian Å. One boundary lies at z = 15.60, and the other at about 1.", "cell": [[8.028, 0.0, 0.0], [-2.007, 14.333, 0.0], [1.995, -5.146, 31.192]], "atoms": ["Ge -1.00 11.14 0.05", "Ge 3.01 11.19 0.08", "Ge 1.06 5.85 0.77", "Ge 4.97 5.86 0.77", "Ge 7.04 1.09 0.78", "Ge 3.01 1.08 0.80", "Ge 7.03 7.23 0.90", "Ge 3.01 7.33 1.04", "Ge 5.04 11.34 1.44", "Ge 0.99 11.33 1.44", "Ge 5.02 13.56 2.36", "Ge 1.01 13.54 2.38", "Ge 7.03 2.86 2.52", "Ge 3.01 2.84 2.54", "Ge 1.02 4.25 2.62", "Ge 5.01 4.24 2.63", "Ge -1.00 8.37 3.14", "Ge 3.01 8.45 3.23", "Ge 5.04 9.82 3.37", "Ge 0.98 9.81 3.37", "Ge 5.02 -0.21 3.95", "Ge 1.01 -0.21 3.96", "Ge 7.01 1.38 4.49", "Ge 3.02 1.37 4.51", "Ge 1.01 5.38 4.82", "Ge 5.02 5.39 4.82", "Ge 7.03 6.77 5.00", "Ge 3.01 6.78 5.01", "Ge 0.99 11.05 5.54", "Ge 5.03 11.05 5.55", "Ge 3.01 12.46 5.75", "Ge -1.00 12.48 5.77", "Ge 7.03 2.49 6.64", "Ge 3.00 2.49 6.65", "Ge 5.02 3.86 6.76", "Ge 1.00 3.88 6.77", "Ge 7.03 7.94 7.17", "Ge 3.01 7.94 7.18", "Ge 5.02 9.33 7.32", "Ge 1.00 9.34 7.32", "Ge 5.02 -0.71 7.94", "Ge 1.01 -0.70 7.96", "Ge 7.02 0.70 8.30", "Ge 3.01 0.71 8.32", "Ge 5.02 4.99 8.94", "Ge 1.00 5.00 8.95", "Ge 3.01 6.39 9.09", "Ge 7.02 6.39 9.10", "Ge 5.02 10.46 9.49", "Ge 1.00 10.47 9.51", "Ge 3.02 11.84 9.61", "Ge -1.01 11.84 9.62", "Ge 7.02 1.85 10.49", "Ge 3.01 1.87 10.51", "Ge 0.99 3.29 10.72", "Ge 5.03 3.28 10.72", "Ge 3.01 7.56 11.25", "Ge 7.02 7.56 11.27", "Ge 1.00 8.95 11.44", "Ge 5.01 8.95 11.44", "Ge 5.01 -1.37 11.75", "Ge 1.01 -1.38 11.78", "Ge 7.02 0.21 12.31", "Ge 3.01 0.21 12.31", "Ge 5.04 4.52 12.89", "Ge 0.98 4.51 12.89", "Ge 3.01 5.88 13.03", "Ge 7.02 5.96 13.12", "Ge 1.01 10.09 13.64", "Ge 5.01 10.09 13.64", "Ge 3.01 11.49 13.72", "Ge -1.01 11.47 13.75", "Ge 5.01 0.79 13.89", "Ge 1.00 0.78 13.90", "Ge 5.03 3.00 14.83", "Ge 0.98 3.00 14.83", "Ge 3.01 7.00 15.22", "Ge 7.02 7.10 15.37", "Ge 5.02 -1.08 15.46", "Ge 0.99 -1.09 15.48", "Ge 1.06 8.48 15.50", "Ge 4.96 8.48 15.50", "Ge 3.01 3.14 16.18", "Ge 7.02 3.19 16.22", "Ge 3.02 -0.90 16.86", "Ge 7.01 -0.89 16.87", "Ge 3.01 5.39 17.12", "Ge 7.02 5.42 17.19", "Ge 1.72 9.47 17.69", "Ge 4.30 9.47 17.69", "Ge 3.01 1.36 17.87", "Ge 7.02 1.37 17.88", "Ge 1.02 5.64 18.52", "Ge 4.99 5.63 18.54", "Ge 3.06 -2.64 18.59", "Ge 6.96 -2.63 18.60", "Ge 1.00 1.64 19.26", "Ge 5.01 1.65 19.27", "Ge 1.07 7.88 19.48", "Ge 4.94 7.88 19.48", "Ge 9.03 -2.39 19.95", "Ge 5.01 -2.27 20.06", "Ge 1.01 3.90 20.25", "Ge 5.00 3.90 20.28", "Ge 7.02 8.17 20.78", "Ge 3.00 8.09 20.96", "Ge 1.00 -0.11 20.98", "Ge 5.01 -0.03 21.06", "Ge 7.03 4.18 21.64", "Ge 2.99 4.18 21.67", "Ge 7.02 10.36 21.84", "Ge 3.00 10.37 21.86", "Ge 7.04 0.22 22.41", "Ge 2.98 0.21 22.42", "Ge 7.02 6.45 22.58", "Ge 3.00 6.41 22.72", "Ge 7.03 -3.69 23.23", "Ge 3.00 -3.69 23.24", "Ge 7.05 2.47 23.41", "Ge 2.97 2.46 23.42", "Ge 5.05 6.72 24.03", "Ge 0.96 6.71 24.04", "Ge 7.03 -1.45 24.22", "Ge 3.00 -1.46 24.23", "Ge 5.01 2.77 24.74", "Ge 0.99 2.74 24.88", "Ge 5.04 8.98 25.03", "Ge 0.97 8.97 25.04", "Ge 5.01 -1.18 25.60", "Ge 9.02 -1.18 25.62", "Ge 5.03 5.01 25.78", "Ge 0.98 5.01 25.82", "Ge 3.01 9.22 26.39", "Ge 7.02 9.30 26.48", "Ge 5.01 1.09 26.50", "Ge 1.00 1.02 26.68", "Ge 3.01 5.29 27.17", "Ge 7.01 5.28 27.20", "Ge 5.01 -2.88 27.39", "Ge 9.02 -2.76 27.50", "Ge 3.08 1.31 27.97", "Ge 6.94 1.31 27.98", "Ge 3.01 7.53 28.18", "Ge 7.01 7.54 28.20", "Ge 3.06 -2.51 28.85", "Ge 6.96 -2.51 28.86", "Ge 3.03 3.55 28.92", "Ge 7.00 3.55 28.94", "Ge 1.00 7.81 29.57", "Ge 5.01 7.83 29.58", "Ge 3.72 -0.29 29.76", "Ge 6.30 -0.28 29.77", "Ge 1.00 3.77 30.27", "Ge 5.01 3.80 30.34", "Ge 3.01 -4.25 30.58", "Ge 7.01 -4.25 30.60"]}, "notes_on_the_results": {"doubts": ["The grains are distorted even in their middles (an atom's neighbours lie up to 0.17 Å from their places), so the two boundaries interact. ", "Its other forms may differ from it only in their grains' thickness."]}, "run_times": ["search for the boundary's low forms, on Tersoff's potential for silicon (in LAMMPS) and the learned potential PET-MAD, 2 runs: 793 to 1,110 s each on 16 vCPUs (Intel Xeon).", "search for the boundary's low forms, on Kumagai's potential for silicon (in LAMMPS) and the learned potential PET-MAD, 2 runs: 875 to 1,017 s each on 16 vCPUs (Intel Xeon).", "r²SCAN relaxation of the bulk, in our DFT code (2 atoms): 6 s on 16 vCPUs (AMD EPYC).", "r²SCAN relaxation of one form of the boundary, with single points of it and of the perfect crystal, in our DFT code, 3 runs (156 to 162 atoms): 243 to 325 s each on 16 vCPUs (AMD EPYC, Intel Xeon).", "r²SCAN single points of the bicrystal and the perfect crystal, in our DFT code, 3 runs (156 to 162 atoms): 21 to 84 s each on one H100.", "search for the weakest cut, on the learned potential PET-MAD (156 atoms): 130 s on 16 vCPUs (AMD EPYC).", "r²SCAN relaxation and single point of the cleaved cell, in our DFT code, 3 runs (156 atoms): 82 to 179 s each on one H100.", "search for the weakest cut, by annealing on broken bonds and then on the learned potential PET-MAD (156 atoms): 581 s on 16 vCPUs (AMD EPYC).", "HSE06 relaxation of the bulk, in our DFT code (2 atoms): 26 s on 16 vCPUs (AMD EPYC).", "HSE06 single points of the bicrystal and the perfect crystal, in our DFT code (156 atoms): 64 s on one H100.", "HSE06 single point of the cleaved cell, in our DFT code (156 atoms): 58 s on one H100.", "PBEsol relaxation of the bulk, in our DFT code (2 atoms): 5 s on 16 vCPUs (AMD EPYC).", "PBEsol single points of the bicrystal and the perfect crystal, in our DFT code (156 atoms): 42 s on one H100.", "PBEsol single point of the cleaved cell, in our DFT code (156 atoms): 31 s on one H100.", "search for the perfect crystal's weakest flat cut, on the learned potential PET-MAD (36 atoms): 40 s on 8 vCPUs (AMD EPYC).", "r²SCAN relaxation and single point of the cleaved cell, in our DFT code, 2 runs (36 atoms): 646 to 1,456 s each on 8 vCPUs (AMD EPYC, Intel Xeon)."]}